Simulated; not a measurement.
{"series": "Paramagnetic pairs with Sn on a site of In in zinc-blende InP, at the charge +1", "what_changes": "its partner (a small v is a vacancy)", "about": "These values are gathered from the members' own records, and the series may have further members that aren't given here. A pair of members is compared in the methods that have both. The methods disagree on it if two put it in opposite orders, each by more than any stated margin, and it's otherwise too close to tell if one is within that margin. Signs are counted likewise. A percentage is null where the mean size is within the margin. Agreement between methods doesn't show that they're right.", "quantities": [{"quantity": "the principal hyperfine coupling of ¹¹⁵In, for the shell and along the axis where it's largest in HSE06, in MHz", "methods_and_checks": ["These are calculated by DFT in VASP, in HSE06, a dielectric-dependent PBE0, r²SCAN and PBEsol, all at HSE06's static structure, with no spin–orbit coupling. Even in the hybrids, a small isotropic part can be off by tens of per cent or more for that reason, as each record's tests on radicals show. Each cell has one k-point. For the same spin density a coupling goes as 1/S. Against measured couplings, HSE06's median error in size was 7% for nuclei other than transition-metal guests' own, which passed our check, and 39% for those, which missed it: d³ and d⁵ ions were too small, and the d⁷ and d⁸ ions of Co, Ni and Cu too large."], "members": [{"member": "H_i, S = 1/2", "note": "never the lowest charge", "HSE06": 75.3, "DD-PBE0": 72.6, "r²SCAN": 71.5, "PBEsol": 74.3}, {"member": "O_P, S = 1/2", "note": "never the lowest charge", "HSE06": 82.8, "DD-PBE0": 79.0, "r²SCAN": 78.1, "PBEsol": 77.9}, {"member": "v_P, S = 1/2", "note": "never the lowest charge", "HSE06": 952.0, "DD-PBE0": 885.0, "r²SCAN": 941.0, "PBEsol": 806.0}], "agreement": {"margin": 1.0, "all methods": {"on_each_member's_sign": {"agree": 3, "disagree": 0}, "on_each_pair's_order": {"agree": 3, "disagree": 0}}, "DD-PBE0 against HSE06": {"on_each_member's_sign": {"agree": 3, "disagree": 0}, "on_each_pair's_order": {"agree": 3, "disagree": 0}, "mean_difference": -24.5, "mean_absolute_difference_as_percent_of_the_mean_size": 6.6, "mean_absolute_difference_in_changes_between_members_as_percent_of_their_mean_size": 7.3}, "r²SCAN against HSE06": {"on_each_member's_sign": {"agree": 3, "disagree": 0}, "on_each_pair's_order": {"agree": 3, "disagree": 0}, "mean_difference": -6.5, "mean_absolute_difference_as_percent_of_the_mean_size": 1.8, "mean_absolute_difference_in_changes_between_members_as_percent_of_their_mean_size": 0.8}, "PBEsol against HSE06": {"on_each_member's_sign": {"agree": 3, "disagree": 0}, "on_each_pair's_order": {"agree": 3, "disagree": 0}, "mean_difference": -50.6, "mean_absolute_difference_as_percent_of_the_mean_size": 13.7, "mean_absolute_difference_in_changes_between_members_as_percent_of_their_mean_size": 16.5}}}, {"quantity": "the principal hyperfine coupling of ³¹P, for the shell and along the axis where it's largest in HSE06, in MHz", "methods_and_checks": ["These are calculated by DFT in VASP, in HSE06, a dielectric-dependent PBE0, r²SCAN and PBEsol, all at HSE06's static structure, with no spin–orbit coupling. Even in the hybrids, a small isotropic part can be off by tens of per cent or more for that reason, as each record's tests on radicals show. Each cell has one k-point. For the same spin density a coupling goes as 1/S. Against measured couplings, HSE06's median error in size was 7% for nuclei other than transition-metal guests' own, which passed our check, and 39% for those, which missed it: d³ and d⁵ ions were too small, and the d⁷ and d⁸ ions of Co, Ni and Cu too large."], "members": [{"member": "H_i, S = 1/2", "note": "never the lowest charge", "HSE06": 388.0, "DD-PBE0": 367.0, "r²SCAN": 418.0, "PBEsol": 335.0}, {"member": "O_P, S = 1/2", "note": "never the lowest charge", "HSE06": 134.0, "DD-PBE0": 126.0, "r²SCAN": 149.0, "PBEsol": 120.0}, {"member": "v_P, S = 1/2", "note": "never the lowest charge", "HSE06": 153.0, "DD-PBE0": 149.0, "r²SCAN": 161.0, "PBEsol": 147.0}], "agreement": {"margin": 1.0, "all methods": {"on_each_member's_sign": {"agree": 3, "disagree": 0}, "on_each_pair's_order": {"agree": 3, "disagree": 0}}, "DD-PBE0 against HSE06": {"on_each_member's_sign": {"agree": 3, "disagree": 0}, "on_each_pair's_order": {"agree": 3, "disagree": 0}, "mean_difference": -11.0, "mean_absolute_difference_as_percent_of_the_mean_size": 4.9, "mean_absolute_difference_in_changes_between_members_as_percent_of_their_mean_size": 6.7}, "r²SCAN against HSE06": {"on_each_member's_sign": {"agree": 3, "disagree": 0}, "on_each_pair's_order": {"agree": 3, "disagree": 0}, "mean_difference": 17.7, "mean_absolute_difference_as_percent_of_the_mean_size": 7.9, "mean_absolute_difference_in_changes_between_members_as_percent_of_their_mean_size": 8.7}, "PBEsol against HSE06": {"on_each_member's_sign": {"agree": 3, "disagree": 0}, "on_each_pair's_order": {"agree": 3, "disagree": 0}, "mean_difference": -24.3, "mean_absolute_difference_as_percent_of_the_mean_size": 10.8, "mean_absolute_difference_in_changes_between_members_as_percent_of_their_mean_size": 18.5}}}]}